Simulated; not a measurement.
{"property": "ideal tensile strength", "host": "Ti", "host_structure": "hcp", "load": "tension along [2 -1 -1 0]", "series": ["Ideal strengths of hcp Ti", "The ideal strength of hcp crystals in tension along [2 -1 -1 0]"], "definition": "The crystal is stretched along [2 -1 -1 0], which is z, with its atoms and the other five stresses relaxed. The x axis is along [0 0 0 1]. The ideal strength is the first peak of the true stress against the engineering strain, along a path that keeps the cell's periodicity and the symmetry that the load leaves. It is an upper bound for a crystal with no defects, and real ones usually fail far below it.", "method": "r²SCAN, PBEsol and RPBE each relaxed the crystal and followed its own path, in VASP 6.6.1 (a patched build), in a cell of 2 atoms with 12,288 k-points and Methfessel–Paxton smearing of 0.16 eV. All values are from plane waves to 600 eV and the PAW dataset Ti_sv_GW. Stresses were corrected for the basis's Pulay stress. An optimiser of ours relaxed whatever the load's symmetry leaves free, until what was left should change the stress by about 1% or 0.02 GPa, though a point, even the peak, can be some 6% high where the crystal is about to give way. The highest point was then nudged, within that symmetry, and relaxed again more tightly. A fall of under 2% or 0.12 GPa isn't counted as a peak. The peak is the highest calculated point, so its strain can be off by half a step, and its stress can be about 2% low. The runs had no spin, and at the highest stress a start from parallel moments found no lower state. There is no spin–orbit coupling, zero-point motion or temperature.", "known_errors": "On the cases calculated so far, the main method missed its check against published measurements, most of them taken from abstracts or at second hand: the limit in tension should be at least the strength of the best whiskers, nanowires and sheets, and was 2.4 times that at the median of 31 axes. But it was over 10% below in 5, mostly fcc metals along [1 1 0], whose measurements are themselves doubtful. Over all, the order was right in 84% of the pairs whose measurements differ by over 30%. In a sample of cases, a finer k-mesh with less smearing moved most peaks by under 1%, but several metals' by up to 7%. Where a curve pauses, the mesh can also decide whether that pause counts as the first peak, and so change the value severalfold. Single points in a second code, our DFT code, on the same structures gave most peak stresses within 2%, and all over 1 GPa within 6%. A metal's first slope is less certain than its peak. ", "doubts": ["Some of these results are doubtful; see the notes after them."], "peak_stress_GPa": {"r2SCAN": 5.09, "PBEsol": 3.51, "RPBE": 3.99}, "agreement": "The methods span 1.58 GPa, or 38% of their mean size.", "strain_at_the_peak_percent": {"r2SCAN": 6.2, "PBEsol": 6.2, "RPBE": 6.2}, "how_the_path_ends": {"r2SCAN, PBEsol and RPBE": "The stress passes through a smooth peak."}, "earlier_instability": "Whether a distortion that the path forbids sets in earlier wasn't tested.", "peak_stress_over_modulus_under_this_load_r2SCAN": 0.036, "unstrained_crystal": {"space_group": "P6_3/mmc (194)", "conventional_cell_to_which_the_indices_refer": {"r2SCAN": {"a_ang": 2.936, "c_ang": 4.638, "gamma": 120.0}, "PBEsol": {"a_ang": 2.902, "c_ang": 4.59, "gamma": 120.0}, "RPBE": {"a_ang": 2.966, "c_ang": 4.694, "gamma": 120.0}}, "modulus_under_this_load_from_the_elastic_constants_r2SCAN_GPa": 140, "the_same_from_a_parabola_through_the_path's_first_three_points_r2SCAN_GPa": 139, "structure_r2SCAN": {"cell_ang": [[0.0, 0.0, 2.936], [0.0, -2.543, -1.468], [4.638, 0.0, 0.0]], "atoms_ang": ["Ti 1.159 -1.695 0.000", "Ti 3.478 -0.848 1.468"]}}, "path_r2SCAN": {"columns": ["strain_percent", "stress_GPa", "energy_meV_per_atom", "volume_change_percent", "strain_along_x_percent", "strain_along_y_percent", "the_Ti–Ti_bond_that_stretches_most_ang"], "rows": ["0.0 | 0.0 | 0.0 | 0.0 | 0.0 | 0.0 | 2.936", "1.0 | 1.33 | 0.8 | 0.4 | -0.3 | -0.4 | 2.965", "2.5 | 3.1 | 4.4 | 0.9 | -0.7 | -0.9 | 3.009", "5.0 | 4.89 | 15.3 | 1.4 | -1.5 | -1.9 | 3.083", "6.2 | 5.09 | 21.8 | 1.5 | -2.2 | -2.4 | 3.119", "7.5 | 4.95 | 28.1 | 1.4 | -2.9 | -2.8 | 3.156"]}, "path_PBEsol_strain_percent_and_stress_GPa": "0.0 0.01; 1.0 1.15; 2.5 2.55; 3.8 3.23; 4.4 3.42; 5.0 3.5; 6.2 3.51; 7.5 3.48; 10.0 3.39; 12.5 3.19", "path_RPBE_strain_percent_and_stress_GPa": "0.0 -0.01; 1.0 1.15; 2.5 2.61; 5.0 3.88; 6.2 3.99; 7.5 3.94; 10.0 3.78", "at_the_highest_stress_r2SCAN": {"space_group": "Cmcm (63)", "stresses_xx_yy_zz_yz_xz_xy_GPa_tension_positive": [0.03, -0.01, 5.09, 0.0, 0.0, 0.0], "bonds_in_the_cell_with_their_lengths_unstrained_and_here_ang": ["2 Ti–Ti: 2.94 to 3.12", "2 Ti–Ti: 2.87 to 2.89", "4 Ti–Ti: 2.94 to 2.93", "4 Ti–Ti: 2.87 to 2.84"], "structure": {"cell_ang": [[0.0, 0.0, 3.119], [0.0, -2.482, -1.56], [4.538, 0.0, 0.0]], "atoms_ang": ["Ti 1.134 -1.585 0.000", "Ti 3.403 -0.897 1.560"]}}, "notes_on_the_results": {"doubts": ["In r²SCAN this structure is unstable, or nearly so, even with no load: its lowest phonon is 0.85i THz at q = (0.667, -0.333, 0.5), and its stiffness's least eigenvalue 52 GPa. So the values are those of a crystal that may distort only as far as its cell and symmetry allow.", "Ti's strength depends on the smearing. In a test of one shear in PBEsol, raising that from 0.2 to 0.35 eV lowered the peak by 8%.", "Real hcp Ti is stable, but its calculated phonon at H is slightly imaginary. "]}, "run_times": ["r²SCAN relaxation of the crystal, in VASP (2 atoms): 612 s on 16 vCPUs (AMD EPYC).", "r²SCAN relaxations along the path, in VASP, 2 runs (2 atoms): 396 to 1,232 s each on 16 vCPUs (AMD EPYC).", "r²SCAN single point at the peak, and a trial of moments, in VASP (2 atoms): 662 s on 16 vCPUs (AMD EPYC).", "r²SCAN phonons and stiffness of the unstrained crystal, in VASP (36 atoms): 7,908 s on 32 vCPUs (AMD EPYC).", "PBEsol relaxation of the crystal, in VASP (2 atoms): 144 s on 16 vCPUs (AMD EPYC).", "PBEsol relaxations along the path, in VASP, 2 runs (2 atoms): 368 to 1,218 s each on 16 vCPUs (AMD EPYC, Intel Xeon).", "RPBE relaxation of the crystal, in VASP (2 atoms): 90 s on 16 vCPUs (AMD EPYC).", "RPBE relaxations along the path, in VASP (2 atoms): 916 s on 16 vCPUs (Intel Xeon)."]}